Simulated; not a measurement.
{"series": "Pairs of Be on a site of Ga with a defect on a site of O in β-Ga2O3, at the charge -1", "what_changes": "the partner", "about": "These values are gathered from the members' own records, and the series may have further members that aren't given here. A pair of members is compared in the methods that have both. The methods disagree on it if two put it in opposite orders, each by more than any stated margin, and it's otherwise too close to tell if one is within that margin. Signs are counted likewise. A percentage is null where the mean size is within the margin. Agreement between methods doesn't show that they're right.", "quantities": [{"quantity": "the relaxation volume with the Fermi level tied to the valence band's edge, in Å³", "methods_and_checks": ["Plane-wave PAW DFT, from supercells' stresses, with each method on its own lattice. Against measurements, and as a share of their mean size, HSE06 missed the volumes of 12 dopants in Si, Ge, GaAs and diamond by 20% on average, the pressure shifts of 16 levels in Si, Ge, GaAs and InP by 19%, and the traceless dipoles of 6 defects in Si and diamond by 26%, with every clear sign right. Most of those levels' shifts are largely the band's own. No other host was checked, and so no oxide or nitride."], "members": [{"member": "C on a site of O", "note": "In the search this pair lay above its separated parts at every Fermi level, so it isn't bound, and would last only while they can't move.", "HSE06": -1.0, "DD-r²SCAN": -0.7, "r²SCAN": -0.7}, {"member": "S on a site of O", "HSE06": 2.7, "DD-r²SCAN": 3.0, "r²SCAN": 3.2}, {"member": "a vacancy of O", "HSE06": -2.4, "DD-r²SCAN": -2.5, "r²SCAN": -2.6}], "agreement": {"margin": 0.7, "all methods": {"on_each_member's_sign": {"agree": 2, "disagree": 0, "too_close_to_tell": 1}, "on_each_pair's_order": {"agree": 3, "disagree": 0}}, "DD-r²SCAN against HSE06": {"on_each_member's_sign": {"agree": 2, "disagree": 0, "too_close_to_tell": 1}, "on_each_pair's_order": {"agree": 3, "disagree": 0}, "mean_difference": 0.167, "mean_absolute_difference_as_percent_of_the_mean_size": 11.5, "mean_absolute_difference_in_changes_between_members_as_percent_of_their_mean_size": 7.8}, "r²SCAN against HSE06": {"on_each_member's_sign": {"agree": 2, "disagree": 0, "too_close_to_tell": 1}, "on_each_pair's_order": {"agree": 3, "disagree": 0}, "mean_difference": 0.2, "mean_absolute_difference_as_percent_of_the_mean_size": 16.4, "mean_absolute_difference_in_changes_between_members_as_percent_of_their_mean_size": 13.7}}}]}